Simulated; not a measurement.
{"material": "P-4m2 InGaSb₂(001) [zincblende (100)] on P4mm BaTiO₃(100)", "family": "junctions of semiconductors and insulators", "design": {"substrate": "BaTiO3", "film": "InGaSb2", "fit": 1}, "method": "One abrupt interface between two stoichiometric slabs in vacuum, at 0 K, with the film strained to the substrate. Indices are on the axes of each space group's standard setting. Each crystal was relaxed beforehand in r²SCAN+rVV10 in VASP. The learned potential PET-MAD ranked its faces and endings, and with D3 chose the arrangement, and but for magnetic metals and some other magnets set the film's thinning and inner displacements and each slab's far face, which DFT holds as they are. r²SCAN+rVV10 in our DFT code (PAW, 480 eV, dipole correction) relaxed up to 6 Å on each side of the interface, and the same atoms of each slab alone, for up to three pairs of endings. The values are those of the pair with the highest work of separation less the cost of its two cuts, which is the potential's less what the bare slabs gain in DFT. Band edges are those of the unstrained bulk crystals in HSE06, plus any spin–orbit shift from r²SCAN in VASP, lined up by the atoms' potentials in each slab's middle, and followed to the interface along any field there.", "check_against_measurements": {"summary": "The valence offsets were compared with published measurements on 103 pairs, whatever face was measured, and the conduction offsets on 40, many of them derived from measured gaps. They were 0.91 and 0.93 eV off (root mean square). Half of the valence offsets were within 0.38 eV, but 19 missed by over 1 eV, and the worst by 3.9 eV. Sorted afterwards, those with a face that is said to be made neutral by a partly filled plane, or with a warning of a field, did no better than predicting no change, and those with a gap of over 6 eV were about 1.2 eV off. The work and the dipole are unchecked. About a fifth of the library was added after this comparison: most of its magnets, ordered alloys and semimetals, every crystal of over 24 atoms, and those with Pr, Nd or a noble gas.", "properties": {"valence offset": {"bar": "missed, with a mean error in a change of 0.92 eV, against a bar of 0.35 and 1.76 for predicting no change", "least_change_taken_as_resolved": "0.95 eV"}, "conduction offset": {"bar": "missed, with a mean error in a change of 0.70 eV, against a bar of 0.35 and 1.42 for predicting no change", "least_change_taken_as_resolved": "0.95 eV"}}}, "warnings": ["Under this face, InGaSb₂'s ordered cell has planes with unlike shares of In and Ga, where a random alloy's are alike. So its bare levels and the values belong to this ordering and ending, and needn't be the alloy's.", "InGaSb₂ is a small ordered cell, which stands for a crystal whose mixed atoms are usually disordered. Its gap and band edges may differ from a random one's by a few tenths of an eV.", "Nothing tests how far the two crystals would react in time, or whether this interface could be grown. Other faces, endings or oxygen contents can give very different values."], "caution": "Some of these results are doubtful; see the notes after them.", "substrate": {"formula": "BaTiO3", "space_group": "P4mm", "lattice_lengths_A": [3.976, 3.976, 4.038], "face": "(100)", "cells_in_the_ending": 1, "outer_planes_before_relaxing": "TiO₂, BaO at 2.0 Å", "on_the_relaxed_bare_face": "each element's outermost atom lies at a depth of 0.0 Å for O, 0.1 Å for Ti and 1.9 Å for Ba", "hse06_gap_eV": 3.28, "r2scan_rvv10_gap_without_spin_orbit_coupling_eV": 2.21, "spin_orbit_coupling_included": true, "bare_ionisation_energy_eV": 7.46, "bare_electron_affinity_eV": 4.17}, "film": {"formula": "InGaSb2", "space_group": "P-4m2", "lattice_lengths_A": [4.445, 4.445, 6.388], "face": "(001)", "cells_in_the_ending": 2, "outer_planes_before_relaxing": "In, Sb₂ at 1.7 Å", "on_the_relaxed_bare_face": "each element's outermost atom lies at a depth of 0.0 Å for In, 0.2 Å for Sb and 1.8 Å for Ga", "note": "The lattice lengths are the unstrained crystal's, and the bare levels the strained film's.", "hse06_gap_eV": 0.11, "r2scan_rvv10_gap_without_spin_orbit_coupling_eV": 0.06, "spin_orbit_coupling_included": true, "bare_ionisation_energy_eV": 4.19, "bare_electron_affinity_eV": 4.08}, "fit": "4 cells of InGaSb₂(001) on 5 of BaTiO₃(100), with [010] along [02-1], in 80.3 Å² and 189 atoms; the film is strained by +1.6% and +0.0% in the plane and −0.8% along its normal", "values": {"valence_offset_eV": 3.55, "conduction_offset_eV": 0.38, "work_of_separation_J_per_m2": 0.71, "shortest_distance_across_A": 2.24, "interface_dipole_eV": 0.28, "alignment": "a broken gap (type III), with the lower conduction edge in BaTiO₃ and the higher valence edge in InGaSb₂"}, "standard_errors": {"work_of_separation_J_per_m2": 0.02, "valence_offset_eV": 0.2, "conduction_offset_eV": 0.2, "interface_dipole_eV": 0.22, "shortest_distance_across_A": 0.17}, "definitions": {"valence_offset_eV": "The film's valence edge less the substrate's.", "conduction_offset_eV": "The film's conduction edge less the substrate's.", "work_of_separation_J_per_m2": "The energy to part the interface into two relaxed slabs, with the film still strained.", "shortest_distance_across_A": "The shortest distance between an atom of the substrate and one of the film.", "interface_dipole_eV": "How far joining raises the film's levels against the substrate's, from where a common vacuum level puts them.", "standard_errors": "Rough allowances for tied endings, a field in a slab, charge in r²SCAN's bands or a semimetal's gap on the k-mesh. They aren't statistical, and leave out the method's own error."}, "search": ["the learned potential PET-MAD, with D3's dispersion, relaxed 32 placings of 4 pairs of endings, and has a work of separation of 0.76 J/m² for this one", "BaTiO₃ ends, before relaxing and in one cell of its face, in TiO₂, BaO at 2.0 Å", "InGaSb₂(001) is made neutral by a partly filled outer plane, and ends, before relaxing and in 2 cells of its face, in In, Sb₂ at 1.7 Å", "InGaSb₂'s indices are on its ordered cell's axes, and its (001) is the (100) face of its parent zincblende"], "other_endings": ["in the same DFT with InGaSb₂ ending in Ga, Sb₂ at 1.5 Å, which ranks 0.00 J/m² behind: valence offset +3.52 eV, conduction offset +0.35 eV, dipole +0.45 eV and work of separation 0.66 J/m², with a bare ionisation energy of 4.39 eV for InGaSb₂ and Ga–O nearest across (its joined cell's furthest atom, of Ga, moved 0.73 Å; less sure, for a field in a slab, charge in r²SCAN's own bands and a rearranged bare slab)", "in the same DFT with BaTiO₃ ending in BaO, TiO₂ at 2.0 Å and InGaSb₂ ending in Ga, Sb₂ at 1.5 Å, which ranks 0.37 J/m² behind: valence offset +0.17 eV, conduction offset −3.00 eV, dipole +0.73 eV and work of separation 0.30 J/m², with a bare ionisation energy of 3.83 eV for BaTiO₃, a bare ionisation energy of 4.39 eV for InGaSb₂ and Ga–O nearest across (its joined cell's furthest atom, of Ga, moved 1.36 Å; less sure, for a field in a slab, charge in r²SCAN's own bands, a rearranged joined cell and a rearranged bare slab)", "another pair of endings ties with the first, in this ranking or in the potential's alone, so its values could have come first"], "bonding": "shortest distance across 2.24 Å (In–O, the film's atom first); contacts within 1.17 times their covalent radii and 0.7 Å of both atoms' shortest: In–O 5.0 per nm² at 2.24–2.35 Å, In–Ti 1.2 per nm² at 2.91 Å, Sb–Ti 3.7 per nm² at 3.02–3.48 Å", "structure": {"cell_A": [[-7.952, 4.038, 0.0], [-3.976, -8.076, 0.0], [0.0, 0.0, 56.0]], "symbols": "Ba O Ti O O Ba O Ti O O Ba O Ti O O Ba O Ti O O Ba O Ti O O Ba O Ti O O Ba O Ti O O Ba O Ti O O Ba O Ti O O Ba O Ti O O Ba O Ti O O Ba O Ti O O Ba O Ti O O Ba O Ti O O Ba O Ti O O Ba O Ti O O Ba O Ti O O Ba O Ti O O Ba O Ti O O Ba O Ti O O Ba O Ti O O Ba O Ti O O Ba O Ti O O Ba O Ti O O Ba O Ti O O In Sb Sb Ga Ga Sb Sb In In Sb Sb Ga Ga Sb Sb In In Sb Sb Ga Ga Sb Sb In In Sb Sb Ga Ga Sb Sb In In Sb Sb Ga Ga Sb Sb In In Sb Sb Ga Ga Sb Sb In In Sb Sb Ga Ga Sb Sb In In Sb Sb Ga Ga Sb Sb In", "substrate_atoms": 125, "positions_from_the_learned_potential_A": [[-7.94, -4.02, 6.55], [-5.97, -2.07, 6.5], [-5.95, -1.96, 8.4], [-5.97, -0.07, 8.41], [-7.96, -2.06, 8.41], [-7.95, -4.02, 10.45], [-5.97, -2.07, 10.44], [-5.96, -1.95, 12.41], [-5.96, -0.08, 12.41], [-7.95, -2.06, 12.41], [-7.95, -4.03, 14.4], [-5.96, -2.06, 14.4], [-5.96, -1.95, 16.39], [-5.96, -0.08, 16.39], [-7.95, -2.06, 16.39], [-7.95, -4.03, 18.38], [-5.96, -2.06, 18.38], [-6.03, -1.95, 20.33], [-5.95, -0.1, 20.38], [-7.91, -2.07, 20.35], [-7.9, -4.11, 22.4], [-5.99, -2.13, 22.36], [-5.95, -1.89, 24.23], [-6.04, -0.13, 24.21], [-7.91, -2.22, 24.38], [-7.94, 0.02, 6.55], [-5.97, 1.97, 6.5], [-5.95, 2.07, 8.4], [-9.94, -4.11, 8.41], [-7.96, 1.98, 8.41], [-7.95, 0.01, 10.45], [-5.97, 1.97, 10.44], [-5.96, 2.09, 12.41], [-9.94, -4.12, 12.41], [-7.95, 1.97, 12.41], [-7.95, 0.01, 14.4], [-5.96, 1.97, 14.4], [-5.96, 2.09, 16.39], [-9.94, -4.12, 16.39], [-7.95, 1.97, 16.39], [-7.95, 0.01, 18.38], [-5.96, 1.97, 18.38], [-6.01, 2.08, 20.29], [-9.92, -4.14, 20.37], [-7.91, 1.96, 20.36], [-8.0, 0.02, 22.39], [-6.01, 1.98, 22.39], [-6.04, 2.13, 24.25], [-10.04, -4.12, 24.25], [-8.08, 1.9, 24.56], [-3.97, -4.02, 6.55], [-2.0, -2.07, 6.5], [-1.97, -1.96, 8.4], [-1.99, -0.07, 8.41], [-3.98, -2.06, 8.41], [-3.97, -4.02, 10.45], [-1.99, -2.07, 10.44], [-1.99, -1.95, 12.41], [-1.99, -0.08, 12.41], [-3.98, -2.06, 12.41], [-3.98, -4.03, 14.4], [-1.99, -2.06, 14.4], [-1.99, -1.95, 16.39], [-1.99, -0.08, 16.39], [-3.98, -2.06, 16.39], [-3.98, -4.03, 18.38], [-1.99, -2.06, 18.38], [-2.06, -1.95, 20.32], [-1.98, -0.1, 20.36], [-3.93, -2.06, 20.39], [-3.93, -4.02, 22.41], [-1.96, -2.06, 22.4], [-2.11, -1.78, 24.28], [-2.03, -0.0, 24.31], [-4.01, -2.06, 24.23], [-3.97, 0.02, 6.55], [-5.97, -6.11, 6.5], [-5.95, -6.0, 8.4], [-5.97, -4.11, 8.41], [-3.98, 1.98, 8.41], [-3.97, 0.01, 10.45], [-5.97, -6.1, 10.44], [-5.96, -5.99, 12.41], [-5.96, -4.12, 12.41], [-3.98, 1.97, 12.41], [-3.98, 0.01, 14.4], [-5.96, -6.1, 14.4], [-5.96, -5.99, 16.39], [-5.96, -4.12, 16.39], [-3.98, 1.97, 16.39], [-3.98, 0.01, 18.38], [-5.96, -6.1, 18.38], [-6.0, -5.99, 20.33], [-5.93, -4.14, 20.37], [-3.95, 1.97, 20.37], [-4.01, 0.07, 22.38], [-5.97, -6.11, 22.36], [-5.64, -6.1, 24.27], [-6.04, -4.29, 24.51], [-4.25, 1.98, 24.6], [-3.97, -8.06, 6.55], [-9.95, -2.07, 6.5], [-9.92, -1.96, 8.4], [-9.94, -0.07, 8.41], [-3.98, -6.1, 8.41], [-3.97, -8.06, 10.45], [-9.94, -2.07, 10.44], [-9.94, -1.95, 12.41], [-9.94, -0.08, 12.41], [-3.98, -6.1, 12.41], [-3.98, -8.06, 14.4], [-9.94, -2.06, 14.4], [-9.94, -1.95, 16.39], [-9.94, -0.08, 16.39], [-3.98, -6.1, 16.39], [-3.98, -8.06, 18.38], [-9.94, -2.06, 18.38], [-9.97, -1.95, 20.31], [-9.93, -0.1, 20.37], [-3.92, -6.12, 20.39], [-7.94, 4.02, 22.29], [-9.83, -2.06, 22.36], [-9.78, -2.11, 24.22], [-9.83, -0.29, 24.57], [-3.89, -6.13, 24.16], [-5.02, -1.12, 49.5], [-6.21, -3.53, 49.38], [-3.83, 1.28, 49.38], [-8.0, -2.14, 47.83], [-6.01, 1.9, 47.84], [-5.0, -6.18, 46.33], [-9.02, -4.15, 46.33], [-5.02, -1.13, 44.64], [-7.01, -5.17, 44.64], [-6.01, -3.15, 42.95], [-4.03, 0.89, 42.95], [-8.0, -2.14, 41.47], [-6.01, 1.9, 41.47], [-5.02, -6.18, 40.0], [-9.0, -4.16, 40.0], [-5.02, -1.13, 38.3], [-7.01, -5.17, 38.3], [-6.01, -3.15, 36.61], [-4.03, 0.89, 36.61], [-8.0, -2.14, 35.13], [-6.01, 1.9, 35.13], [-5.02, -6.18, 33.66], [-9.0, -4.16, 33.66], [-5.02, -1.13, 31.96], [-7.01, -5.17, 31.96], [-5.96, -3.19, 30.3], [-4.01, 0.9, 30.29], [-7.98, -2.13, 28.91], [-6.0, 1.91, 28.76], [-5.04, -6.28, 27.26], [-9.55, -3.76, 27.46], [-7.36, -4.91, 26.29], [-10.98, -3.14, 49.5], [-8.19, 2.53, 49.38], [-9.79, -0.74, 49.38], [-2.04, -0.12, 47.83], [-4.03, -4.16, 47.84], [-6.99, -0.13, 46.33], [-3.05, -2.13, 46.33], [-10.98, -3.15, 44.64], [-9.0, 0.89, 44.64], [-8.0, 2.91, 42.95], [-9.99, -1.13, 42.95], [-2.04, -0.12, 41.47], [-4.02, -4.16, 41.47], [-7.01, -0.12, 40.0], [-3.03, -2.14, 40.0], [-10.98, -3.15, 38.3], [-9.0, 0.89, 38.3], [-8.0, 2.91, 36.61], [-9.99, -1.13, 36.61], [-2.04, -0.12, 35.13], [-4.02, -4.16, 35.13], [-7.01, -0.12, 33.66], [-3.03, -2.14, 33.66], [-10.98, -3.15, 31.96], [-9.0, 0.89, 31.96], [-7.99, 2.89, 30.3], [-10.03, -1.1, 30.3], [-2.04, -0.15, 28.8], [-4.04, -4.19, 28.67], [-6.46, -0.47, 27.42], [-3.08, -2.07, 27.26], [-8.74, 0.56, 26.3]], "relaxed_positions_A": [[-7.94, -4.02, 6.55], [-5.97, -2.07, 6.5], [-5.95, -1.96, 8.4], [-5.97, -0.07, 8.41], [-7.96, -2.06, 8.41], [-7.95, -4.02, 10.45], [-5.97, -2.07, 10.44], [-5.96, -1.95, 12.41], [-5.96, -0.08, 12.41], [-7.95, -2.06, 12.41], [-7.95, -4.03, 14.4], [-5.96, -2.06, 14.4], [-5.96, -1.95, 16.39], [-5.96, -0.08, 16.39], [-7.95, -2.06, 16.39], [-7.95, -4.03, 18.38], [-5.96, -2.06, 18.38], [-5.93, -1.94, 20.35], [-5.98, -0.1, 20.38], [-7.97, -2.08, 20.35], [-7.89, -4.1, 22.41], [-6.01, -2.13, 22.34], [-5.94, -1.87, 24.23], [-6.05, -0.1, 24.18], [-7.93, -2.2, 24.35], [-7.94, 0.02, 6.55], [-5.97, 1.97, 6.5], [-5.95, 2.07, 8.4], [-9.94, -4.11, 8.41], [-7.96, 1.98, 8.41], [-7.95, 0.01, 10.45], [-5.97, 1.97, 10.44], [-5.96, 2.09, 12.41], [-9.94, -4.12, 12.41], [-7.95, 1.97, 12.41], [-7.95, 0.01, 14.4], [-5.96, 1.97, 14.4], [-5.96, 2.09, 16.39], [-9.94, -4.12, 16.39], [-7.95, 1.97, 16.39], [-7.95, 0.01, 18.38], [-5.96, 1.97, 18.38], [-5.93, 2.09, 20.32], [-9.95, -4.14, 20.36], [-7.99, 1.96, 20.36], [-8.0, 0.02, 22.39], [-6.02, 1.96, 22.38], [-6.02, 2.11, 24.24], [-10.05, -4.15, 24.21], [-8.1, 1.9, 24.56], [-3.97, -4.02, 6.55], [-2.0, -2.07, 6.5], [-1.97, -1.96, 8.4], [-1.99, -0.07, 8.41], [-3.98, -2.06, 8.41], [-3.97, -4.02, 10.45], [-1.99, -2.07, 10.44], [-1.99, -1.95, 12.41], [-1.99, -0.08, 12.41], [-3.98, -2.06, 12.41], [-3.98, -4.03, 14.4], [-1.99, -2.06, 14.4], [-1.99, -1.95, 16.39], [-1.99, -0.08, 16.39], [-3.98, -2.06, 16.39], [-3.98, -4.03, 18.38], [-1.99, -2.06, 18.38], [-1.97, -1.94, 20.34], [-2.01, -0.1, 20.36], [-4.0, -2.07, 20.38], [-3.92, -4.01, 22.43], [-1.99, -2.06, 22.41], [-2.09, -1.78, 24.31], [-2.02, -0.01, 24.31], [-4.05, -2.04, 24.21], [-3.97, 0.02, 6.55], [-5.97, -6.11, 6.5], [-5.95, -6.0, 8.4], [-5.97, -4.11, 8.41], [-3.98, 1.98, 8.41], [-3.97, 0.01, 10.45], [-5.97, -6.1, 10.44], [-5.96, -5.99, 12.41], [-5.96, -4.12, 12.41], [-3.98, 1.97, 12.41], [-3.98, 0.01, 14.4], [-5.96, -6.1, 14.4], [-5.96, -5.99, 16.39], [-5.96, -4.12, 16.39], [-3.98, 1.97, 16.39], [-3.98, 0.01, 18.38], [-5.96, -6.1, 18.38], [-5.9, -5.98, 20.36], [-5.96, -4.14, 20.36], [-4.02, 1.97, 20.37], [-3.99, 0.07, 22.39], [-6.0, -6.11, 22.36], [-5.65, -6.08, 24.3], [-6.02, -4.27, 24.5], [-4.22, 1.99, 24.59], [-3.97, -8.06, 6.55], [-9.95, -2.07, 6.5], [-9.92, -1.96, 8.4], [-9.94, -0.07, 8.41], [-3.98, -6.1, 8.41], [-3.97, -8.06, 10.45], [-9.94, -2.07, 10.44], [-9.94, -1.95, 12.41], [-9.94, -0.08, 12.41], [-3.98, -6.1, 12.41], [-3.98, -8.06, 14.4], [-9.94, -2.06, 14.4], [-9.94, -1.95, 16.39], [-9.94, -0.08, 16.39], [-3.98, -6.1, 16.39], [-3.98, -8.06, 18.38], [-9.94, -2.06, 18.38], [-9.88, -1.95, 20.33], [-9.96, -0.1, 20.37], [-4.0, -6.12, 20.38], [-7.94, 4.02, 22.31], [-9.86, -2.07, 22.36], [-9.78, -2.11, 24.24], [-9.86, -0.29, 24.56], [-3.9, -6.12, 24.15], [-5.02, -1.11, 49.5], [-6.21, -3.51, 49.38], [-3.83, 1.3, 49.38], [-8.0, -2.12, 47.84], [-6.01, 1.92, 47.84], [-5.0, -6.17, 46.33], [-9.02, -4.13, 46.33], [-5.02, -1.12, 44.64], [-7.01, -5.15, 44.64], [-6.01, -3.14, 42.96], [-4.03, 0.9, 42.96], [-8.0, -2.13, 41.47], [-6.01, 1.91, 41.47], [-5.02, -6.16, 40.0], [-9.0, -4.14, 40.0], [-5.02, -1.12, 38.3], [-7.01, -5.15, 38.3], [-6.01, -3.14, 36.62], [-4.03, 0.9, 36.62], [-8.0, -2.13, 35.13], [-6.01, 1.91, 35.13], [-5.02, -6.16, 33.67], [-9.0, -4.14, 33.67], [-5.02, -1.12, 31.96], [-7.01, -5.15, 31.96], [-5.96, -3.18, 30.3], [-4.03, 0.92, 30.27], [-7.99, -2.11, 28.94], [-6.02, 1.92, 28.72], [-5.02, -6.29, 27.24], [-9.57, -3.69, 27.4], [-7.35, -4.89, 26.34], [-10.98, -3.13, 49.5], [-8.19, 2.54, 49.38], [-9.79, -0.72, 49.38], [-2.04, -0.1, 47.84], [-4.03, -4.14, 47.84], [-6.99, -0.11, 46.33], [-3.05, -2.11, 46.33], [-10.98, -3.13, 44.64], [-9.0, 0.9, 44.64], [-8.0, 2.92, 42.96], [-9.99, -1.12, 42.96], [-2.04, -0.11, 41.47], [-4.02, -4.14, 41.47], [-7.01, -0.11, 40.0], [-3.03, -2.12, 40.0], [-10.98, -3.13, 38.3], [-9.0, 0.9, 38.3], [-8.0, 2.92, 36.62], [-9.99, -1.12, 36.62], [-2.04, -0.11, 35.13], [-4.02, -4.14, 35.13], [-7.01, -0.11, 33.67], [-3.03, -2.12, 33.67], [-10.98, -3.13, 31.96], [-9.0, 0.9, 31.96], [-8.0, 2.89, 30.28], [-10.04, -1.07, 30.3], [-2.04, -0.14, 28.81], [-4.04, -4.17, 28.65], [-6.45, -0.51, 27.39], [-3.06, -2.05, 27.22], [-8.73, 0.54, 26.31]], "largest_force_eV_per_A": 0.034}, "notes_on_the_results": {"warnings": ["The slab of BaTiO₃ carries a field, by which its levels are put 0.21 eV lower at the interface than in its middle. The values are less sure for that.", "InGaSb₂'s bare levels, and so the dipole, are those of its partly filled plane, and may be far from a real surface's. So may the line-up, where the crystals hardly bond.", "r²SCAN inverts InGaSb₂'s bands, at least with spin–orbit coupling, so its shifts are those of its p and s levels at Γ, which were told apart once beforehand. Its edges are less sure for that.", "In r²SCAN's narrower gaps the two crystals' bands overlap, so charge that passes between them may make the offsets too small.", "Alone, the slab of InGaSb₂ has rearranged, moving an atom of In by 1.3 Å. Its bare levels are that slab's, and the work is measured against it."]}, "run_times": ["structure search with the learned potential PET-MAD and D3 (189 atoms): 557 s on 16 vCPUs (AMD EPYC).", "r²SCAN+rVV10 potentials and edges of a bulk crystal in our DFT code, 2 runs (4 to 5 atoms): 4 to 7 s each on 16 vCPUs (AMD EPYC, Intel Xeon).", "HSE06 band edges of a bulk crystal in our DFT code, 2 runs (4 to 5 atoms): 6 to 14 s each on 16 vCPUs (AMD EPYC, Intel Xeon).", "r²SCAN+rVV10 relaxation of a slab in our DFT code, 7 runs (64 to 189 atoms): 79 to 959 s each on 16 vCPUs (AMD EPYC, Intel Xeon).", "r²SCAN+rVV10 single point of a slab in our DFT code, 3 runs (189 atoms): 461 to 546 s each on 60 vCPUs (AMD EPYC, Intel Xeon).", "r²SCAN+rVV10 single point of a slab in our DFT code, 4 runs (64 to 125 atoms): 78 to 178 s each on 16 vCPUs (AMD EPYC, Intel Xeon)."]}